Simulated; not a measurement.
{"property": "local vibrational modes of a defect", "host": "bixbyite In₂O₃", "formula": "In2O3", "defect": "N on a site of O paired with Ti on a site of In", "symbol": "N_O–Ti_In", "charge": "+2", "space_group_of_the_host": "Ia-3", "series": ["Local modes of N on a site of O paired with another defect, in bixbyite In₂O₃", "Local modes of N_O–Ti_In in bixbyite In₂O₃, by charge", "Local modes of N_O–Ti_In(+2) across hosts"], "method": "Every value is calculated by DFT, and not measured, in the plane-wave PAW program VASP 6.6.1, and is in the meta-GGA r²SCAN unless it's under another method's name. The cell has 80 sites, on the lattice of r²SCAN in our DFT code, with one mean-value k-point, a cutoff of 500 eV and the PAW files In_d, N_GW_new, O_GW_new and Ti_sv_GW. Its charge has a uniform background, and its forces no correction for that. Each run began with a rough one in PBEsol, from neutral atoms, whose mismatch in charge can set off a BRMIX warning there. The form and spin that it starts from were the lowest at this charge in HSE06, in a search of many sites, shapes and spins in our DFT code, on an earlier build, in which this charge is stable for some Fermi levels. That leaves out states whose carrier spreads into the host's bands. Such a search misses a lower form in about 4% of cases. r²SCAN relaxed that start, and moved the light atom (N#1) by ±0.02 Å along three axes. The other force constants began as the perfect supercell's in r²SCAN, with guessed springs for new bonds. Those that a local mode needs were then calculated, by further moves along it, until at least 95% of it lay along calculated moves. That analysis is by our own code. To compare methods, the screened hybrid HSE06 and the GGAs PBEsol and RPBE were each set to relax the defect in that cell, and to move it there along the highest of those modes, up to three (only the highest of a degenerate set), allowing for a small change in their shape. All keep that one lattice. Each method's own would change its values. There is no dispersion term, spin–orbit coupling, temperature or zero-point expansion of the lattice.", "lab_check": "For modes of heavier atoms, r²SCAN passed a check against 45 measured lines in semiconductors, with none in an oxide. It found no mode for one. Its harmonic values of the rest were 2.0% off on average and 9% at worst, and its changes between defects in one host were 8% off, with the right sign in 269 of the 270 that were over 3%. HSE06 was about 2% off, and PBEsol and RPBE 3 to 4% too low. Over both H and heavier atoms, 45 isotope shifts were 4.6% off. Most of the measured lines were read in abstracts, reviews and tables, and no mode in a gap of the host's bands was among them.", "known_error": "In 95 defects in oxides, nitrides and other crystals with wide gaps, a cell of about twice this size changed local modes by 0.5% on average and 2.6% at most, but for one that relaxed otherwise. A 2×2×2 k-mesh changed those of about 120 defects by 0.2% on average and 3% at most. Harder PAW files at 950 eV changed 115 defects' modes by 0.5% on average and 7% at most. Moving every atom changed three defects' by at most 0.2%. A mode near a band's edge can count as local in one cell and not in another, and one can be missed if it's weakly localised, above all in a gap, or if it lies mostly on a displaced neighbour. Under 1,000 cm⁻¹ HSE06's values, which come from its forces, are now and then rough. ", "definitions": "A local mode here lies outside the perfect crystal's phonon bands (over 1% above their top, or in a gap and 2.5% clear of them), and has at least 30% of its kinetic energy on the light atoms and their neighbours. The defect's other atoms may have modes of their own, which are given apart, and only where they were calculated and lie over 2% above the bands. The point group is that of the atoms within about 3 Å of the defect, to 0.05 Å. Modes that it makes degenerate are given as one, at their mean, since the cell's shape and its k-points can split them, and can lower the point group too. Wavenumbers are harmonic unless they're called anharmonic, and are for each element's commonest isotope. Whether a mode shows in infrared absorption or Raman scattering isn't calculated. A light atom's force constants and own wavenumbers are with every other atom held, along its three principal axes, and aren't lines of a spectrum. Its quartiles are those of the wavenumbers among which its kinetic energy along that axis is shared once all atoms move. Inside the host's bands these are rough, since they rest mostly on the perfect crystal's force constants, and are no sharp lines. A small v is a vacancy.", "notes": ["The perfect host's force constants were calculated with the PAW file In_d_GW in place of In_d."], "structure_in_r²SCAN": {"shape": "One N lies 0.69 Å from a 4-fold site of O, with 1 O at 1.51 Å, 1 Ti at 1.92 Å and 2 In at 2.37 Å. One Ti lies on a 6-fold site of In, with 1 N at 1.92 Å and 5 O at 1.98 to 2.06 Å. Those two atoms are 1.92 Å apart. Of the host's other atoms, these have drawn apart: In–O from 2.23 to 3.08 Å.", "point_group": "C1", "atoms_Å": {"N#1": "0.000 0.000 0.000", "O#2": "1.038 1.093 0.045", "Ti#3": "0.503 0.526 -1.776", "In#4": "0.606 -1.919 1.244", "In#5": "-1.976 0.302 1.277", "O#6": "-0.899 1.818 2.303"}, "largest_force_left_eV/Å": 0.009}, "electrons_in_r²SCAN": {"net_spin_μB": 0, "least_gap_within_one_spin_at_the_k_point_eV": 1.95, "energies_of_other_net_spins_above_it_unrelaxed_eV": {"2 μB": 2.11}}, "top_of_the_host's_phonon_bands_in_r²SCAN": "628 cm⁻¹, from the force constants of a perfect cell of 160 sites. Those lack the long-range field of the longest longitudinal optical waves, which may lie higher, or in a gap. Without that field a gap among the optical bands can also close, and a mode in it then isn't listed.", "local_modes": [{"r²SCAN_wavenumber_cm⁻¹": 800, "degeneracy": 1, "lies": "27% above the host's phonon bands", "motion": "It mainly stretches O#2–N#1.", "shares_of_its_kinetic_energy": {"N#1": 0.55, "O#2": 0.38, "Ti#3": 0.03}, "moves_for_a_longest_of_1": {"N#1": "-0.65 -0.66 0.38", "O#2": "0.52 0.54 0.21", "Ti#3": "0.00 0.00 -0.13"}, "changes_of_bonds_with_those_moves": {"N#1–O#2": 1.67, "N#1–Ti#3": 0.83, "N#1–In#4": -0.57, "N#1–In#5": -0.67}, "direction_of_N#1's_move": "13° from a ⟨111⟩ direction", "isotopes_in_r²SCAN": [{"change": "¹⁵N in place of ¹⁴N at N#1", "wavenumber_cm⁻¹": 785, "shift_cm⁻¹": -14.5}, {"change": "¹⁸O in place of ¹⁶O at O#2", "wavenumber_cm⁻¹": 783, "shift_cm⁻¹": -16.3}], "by_method_cm⁻¹": {"r²SCAN": 800, "HSE06": 869, "PBEsol": 819, "RPBE": 796}, "methods'_range_as_%_of_their_mean": 8.9}, {"r²SCAN_wavenumber_cm⁻¹": 660, "degeneracy": 1, "lies": "5% above the host's phonon bands, but so near them that the longest longitudinal optical waves, which the cell lacks, may reach it", "shares_of_its_kinetic_energy": {"N#1": 0.47, "Ti#3": 0.14, "O#2": 0.11, "O#6": 0.07}, "moves_for_a_longest_of_1": {"N#1": "0.12 0.17 0.98", "O#2": "-0.30 -0.34 -0.01", "Ti#3": "0.08 0.09 -0.26", "O#6": "-0.10 -0.30 -0.15"}, "changes_of_bonds_with_those_moves": {"N#1–O#2": -0.69, "N#1–Ti#3": 1.12, "N#1–In#4": -0.39, "N#1–In#5": -0.44}, "direction_of_N#1's_move": "12° from a ⟨100⟩ direction", "isotopes_in_r²SCAN": [{"change": "¹⁵N in place of ¹⁴N at N#1", "wavenumber_cm⁻¹": 650, "shift_cm⁻¹": -9.7}], "by_method_cm⁻¹": {"r²SCAN": 660, "HSE06": 679, "PBEsol": 644, "RPBE": 651}, "methods'_range_as_%_of_their_mean": 5.3}], "light_atoms_in_r²SCAN": [{"atom": "N#1", "neighbours_Å": {"O#2": 1.508, "Ti#3": 1.919, "In#4": 2.366, "In#5": 2.372}, "principal_axes": [{"axis": "-0.54 -0.52 0.66", "force_constant_eV/Å²": 21.5, "own_wavenumber_cm⁻¹": 646, "quartiles_cm⁻¹": [410, 660, 800]}, {"axis": "0.44 0.50 0.75", "force_constant_eV/Å²": 14.2, "own_wavenumber_cm⁻¹": 525, "quartiles_cm⁻¹": [260, 580, 660]}, {"axis": "0.72 -0.69 0.04", "force_constant_eV/Å²": 6.84, "own_wavenumber_cm⁻¹": 364, "quartiles_cm⁻¹": [310, 380, 410]}]}], "bonds_by_method_Å": {"N#1–O#2": {"r²SCAN": 1.508, "HSE06": 1.476, "PBEsol": 1.484, "RPBE": 1.508}}, "host_crystal": {"primitive_cell_Å": ["5.0785 5.0785 5.0785", "5.0785 -5.0785 -5.0785", "-5.0785 5.0785 -5.0785"], "supercell_matrices": {"80 sites": [[1, 0, 1], [0, 1, 1], [-1, -1, 0]]}}, "run_times": ["r²SCAN relaxation, force constants and local modes, in VASP, in the small cell (80 atoms): 3,110 s on 16 vCPUs (AMD EPYC).", "HSE06 relaxation and displacements, in VASP, in the small cell (80 atoms): 3,553 s on 32 vCPUs (Intel Xeon).", "PBEsol relaxation and displacements, in VASP, in the small cell (80 atoms): 403 s on 16 vCPUs (AMD EPYC).", "RPBE relaxation and displacements, in VASP, in the small cell (80 atoms): 461 s on 16 vCPUs (AMD EPYC).", "r²SCAN single point at another spin, in VASP, in the small cell (80 atoms): 216 s on 16 vCPUs (AMD EPYC)."]}